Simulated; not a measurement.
{"material": "Fdd2 Sr₃As₄(110) on Fm-3m CrN(100)", "family": "junctions of semiconductors and insulators", "design": {"substrate": "CrN", "film": "Sr3As4", "fit": 1}, "method": "One abrupt interface between two stoichiometric slabs in vacuum, at 0 K, with the film strained to the substrate. Indices are on the axes of each space group's standard setting. Each crystal was relaxed beforehand in r²SCAN+rVV10 in VASP. The learned potential PET-MAD ranked its faces and endings, and with D3 chose the arrangement, and but for magnetic metals and some other magnets set the film's thinning and inner displacements and each slab's far face, which DFT holds as they are. r²SCAN+rVV10 in our DFT code (PAW, 480 eV, dipole correction) relaxed up to 6 Å on each side of the interface, and the same atoms of each slab alone, for up to three pairs of endings. The values are those of the pair with the highest work of separation less the cost of its two cuts, which is the potential's less what the bare slabs gain in DFT. Band edges are those of the unstrained bulk crystals in HSE06, plus any spin–orbit shift from r²SCAN in VASP, lined up by the atoms' potentials in each slab's middle, and followed to the interface along any field there.", "check_against_measurements": {"summary": "The valence offsets were compared with published measurements on 103 pairs, whatever face was measured, and the conduction offsets on 40, many of them derived from measured gaps. They were 0.91 and 0.93 eV off (root mean square). Half of the valence offsets were within 0.38 eV, but 19 missed by over 1 eV, and the worst by 3.9 eV. Sorted afterwards, those with a face that is said to be made neutral by a partly filled plane, or with a warning of a field, did no better than predicting no change, and those with a gap of over 6 eV were about 1.2 eV off. The work and the dipole are unchecked. About a fifth of the library was added after this comparison: most of its magnets, ordered alloys and semimetals, every crystal of over 24 atoms, and those with Pr, Nd or a noble gas.", "properties": {"valence offset": {"bar": "missed, with a mean error in a change of 0.92 eV, against a bar of 0.35 and 1.76 for predicting no change", "least_change_taken_as_resolved": "0.95 eV"}, "conduction offset": {"bar": "missed, with a mean error in a change of 0.70 eV, against a bar of 0.35 and 1.42 for predicting no change", "least_change_taken_as_resolved": "0.95 eV"}}}, "known_limit": "Our DFT code often warns that a k-mesh, which is shifted off Γ, lacks the crystal's symmetry. For 107 bulk crystals with that warning, the HSE06 gaps were within 0.1 eV of VASP's. Its effect on the slabs is untested.", "warnings": ["Real CrN has another antiferromagnetic order than this one.", "HSE06 can miss a magnet's gap by over 1 eV. It makes those of iron(III)'s and chromium(III)'s oxides too wide, and those of manganese(II)'s compounds too narrow.", "Nothing tests how far the two crystals would react in time, or whether this interface could be grown. Other faces, endings or oxygen contents can give very different values."], "caution": "Some of these results are doubtful; see the notes after them.", "substrate": {"formula": "CrN", "space_group": "Fm-3m", "lattice_lengths_A": [4.15, 4.15, 4.15], "face": "(100)", "cells_in_the_ending": 1, "outer_planes_before_relaxing": "Cr₂N₂, Cr₂N₂ at 2.1 Å", "on_the_relaxed_bare_face": "each element's outermost atom lies at a depth of 0.0 Å for N and 0.1 Å for Cr", "space_group_note": "The group is that without the spins. The cell was relaxed in a magnetic order of lower symmetry.", "hse06_gap_eV": 1.62, "r2scan_rvv10_gap_without_spin_orbit_coupling_eV": 0.29, "spin_orbit_coupling_included": false, "bare_ionisation_energy_eV": 4.92, "bare_electron_affinity_eV": 3.3}, "film": {"formula": "Sr3As4", "space_group": "Fdd2", "lattice_lengths_A": [14.872, 17.891, 5.984], "face": "(110)", "cells_in_the_ending": 1, "outer_planes_before_relaxing": "As, Sr₂ at 0.9 Å, As₃ at 1.8 Å, Sr₂ at 2.8 Å (the cut goes through a plane of As₂, and leaves it partly filled, with As)", "on_the_relaxed_bare_face": "each element's outermost atom lies at a depth of 0.0 Å for As and 0.8 Å for Sr", "note": "The lattice lengths are the unstrained crystal's, and the bare levels the strained film's.", "hse06_gap_eV": 1.13, "r2scan_rvv10_gap_without_spin_orbit_coupling_eV": 0.83, "spin_orbit_coupling_included": true, "bare_ionisation_energy_eV": 4.06, "bare_electron_affinity_eV": 2.93}, "fit": "1 cell of Sr₃As₄(110) on 4 of CrN(100), with [001] along [011], in 68.8 Å² and 232 atoms; the film is strained by −0.2% and −0.9% in the plane and +0.5% along its normal", "values": {"valence_offset_eV": 0.39, "conduction_offset_eV": -0.1, "work_of_separation_J_per_m2": 0.89, "shortest_distance_across_A": 2.47, "interface_dipole_eV": -0.48, "alignment": "between types I and II, as the two conduction edges are nearly level"}, "standard_errors": {}, "definitions": {"valence_offset_eV": "The film's valence edge less the substrate's.", "conduction_offset_eV": "The film's conduction edge less the substrate's.", "work_of_separation_J_per_m2": "The energy to part the interface into two relaxed slabs, with the film still strained.", "shortest_distance_across_A": "The shortest distance between an atom of the substrate and one of the film.", "interface_dipole_eV": "How far joining raises the film's levels against the substrate's, from where a common vacuum level puts them."}, "search": ["the learned potential PET-MAD, with D3's dispersion, relaxed 32 placings, and has a work of separation of 0.60 J/m² for this one", "CrN ends, before relaxing and in one cell of its face, in Cr₂N₂, Cr₂N₂ at 2.1 Å", "Sr₃As₄ ends, before relaxing and in one cell of its face, in As, Sr₂ at 0.9 Å, As₃ at 1.8 Å, Sr₂ at 2.8 Å (the cut goes through a plane of As₂, and leaves it partly filled, with As)", "the potential has no spin, and was given Al in place of Cr", "in the search, magnetic CrN kept its bulk's structure throughout"], "other_endings": [], "bonding": "shortest distance across 2.47 Å (As–N, the film's atom first); contacts within 1.17 times their covalent radii and 0.7 Å of both atoms' shortest: As–Cr 2.9 per nm² at 2.56–2.61 Å, Sr–N 2.9 per nm² at 2.68–2.75 Å, Sr–Cr 4.4 per nm² at 3.21–3.28 Å", "magnetism": ["bulk CrN is antiferromagnetic, with 2.8 µB on Cr, which came lowest from 3 collinear starts in VASP's r²SCAN before it was relaxed, by 23 meV for each magnetic atom; longer and non-collinear orders weren't tried, and the real crystal's may differ", "in our DFT code's spheres, which differ from VASP's, its magnetic atoms nearest the interface have 2.3 to 2.4 µB on Cr, against 2.3 µB on Cr at the bare face; inside the slab they have 2.3 to 2.4 µB on Cr", "CrN's cells are counted as magnetic ones, and its slab's moments needn't cancel", "with spins started as in the bulk, the joined cell has 0.0 µB, and its parts 0.0"], "moments_of_the_structures_atoms_bohr_magnetons": [2.42, -0.0, -2.42, 0.0, 2.35, 0.04, -2.35, -0.04, 2.37, -0.0, -2.37, 0.0, 2.36, -0.0, -2.36, 0.0, 2.37, 0.0, -2.37, -0.0, 2.36, 0.0, -2.36, -0.0, 2.37, 0.0, -2.37, 0.0, 2.33, 0.0, -2.37, -0.0, 2.34, -0.01, -2.36, -0.01, 2.32, -0.03, -2.25, 0.03, 2.33, -0.0, -2.34, -0.0, 2.42, -0.0, -2.42, 0.0, 2.35, 0.04, -2.35, -0.04, 2.37, -0.0, -2.37, 0.0, 2.36, -0.0, -2.36, 0.0, 2.37, 0.0, -2.37, -0.0, 2.36, 0.0, -2.36, 0.0, 2.37, -0.0, -2.37, 0.0, 2.36, -0.0, -2.36, -0.0, 2.35, -0.0, -2.35, 0.01, 2.32, -0.04, -2.32, 0.03, 2.27, -0.01, -2.26, 0.01, 2.42, -0.0, -2.42, 0.0, 2.35, 0.04, -2.35, -0.04, 2.37, -0.0, -2.37, 0.0, 2.36, -0.0, -2.36, 0.0, 2.36, 0.0, -2.37, -0.0, 2.36, -0.0, -2.36, -0.0, 2.37, 0.0, -2.37, -0.0, 2.32, 0.0, -2.34, -0.0, 2.33, 0.0, -2.35, -0.01, 2.28, -0.03, -2.25, 0.01, 2.32, -0.01, -2.27, -0.0, 2.42, -0.0, -2.42, 0.0, 2.35, 0.04, -2.35, -0.04, 2.37, -0.0, -2.37, 0.0, 2.36, -0.0, -2.36, 0.0, 2.37, 0.0, -2.37, -0.0, 2.36, 0.0, -2.36, 0.0, 2.37, 0.0, -2.37, 0.0, 2.35, 0.0, -2.37, -0.0, 2.35, -0.01, -2.35, 0.0, 2.32, -0.01, -2.3, 0.03, 2.36, -0.01, -2.31, 0.0, -0.0, 0.0, -0.0, 0.0, -0.0, -0.0, 0.0, -0.0, 0.0, -0.0, -0.0, -0.0, -0.0, -0.0, -0.0, -0.0, -0.0, -0.0, -0.0, -0.0, -0.0, 0.0, -0.0, 0.0, -0.0, -0.0, -0.0, -0.0, -0.0, -0.0, 0.0, 0.0, -0.0, -0.0, 0.0, -0.0, -0.0, 0.0, -0.0, -0.0, 0.0, -0.0, 0.0, 0.0, -0.0, 0.0, 0.0, -0.01, -0.0, -0.0, 0.01, -0.01, 0.0, 0.0, -0.0, -0.0], "structure": {"cell_A": [[5.971, 0.0, 0.0], [0.0, 11.531, 0.0], [0.0, 0.0, 60.48]], "symbols": "Cr N Cr N Cr N Cr N Cr N Cr N Cr N Cr N Cr N Cr N Cr N Cr N Cr N Cr N Cr N Cr N Cr N Cr N Cr N Cr N Cr N Cr N Cr N Cr N Cr N Cr N Cr N Cr N Cr N Cr N Cr N Cr N Cr N Cr N Cr N Cr N Cr N Cr N Cr N Cr N Cr N Cr N Cr N Cr N Cr N Cr N Cr N Cr N Cr N Cr N Cr N Cr N Cr N Cr N Cr N Cr N Cr N Cr N Cr N Cr N Cr N Cr N Cr N Cr N Cr N Cr N Cr N Cr N Cr N Cr N Cr N Cr N Cr N Cr N Cr N Cr N Cr N Cr N Cr N Cr N Cr N Cr N Cr N Cr N Cr N Cr N Cr N Cr N As Sr Sr As As As Sr Sr As As As Sr Sr As As Sr Sr As As As Sr Sr As As As Sr Sr As As Sr Sr As As As Sr Sr As As As Sr Sr As As Sr Sr As As As Sr Sr As As As Sr Sr As", "substrate_atoms": 176, "positions_from_the_learned_potential_A": [[2.99, 1.84, 7.46], [1.49, 3.28, 7.46], [2.99, 4.72, 7.46], [1.49, 0.4, 7.46], [1.49, 3.38, 9.53], [2.99, 4.83, 9.53], [1.49, 0.5, 9.53], [2.99, 1.94, 9.53], [2.99, 4.93, 11.6], [1.49, 0.61, 11.6], [2.99, 2.05, 11.6], [1.49, 3.49, 11.6], [1.49, 0.71, 13.67], [2.99, 2.15, 13.67], [1.49, 3.59, 13.67], [2.99, 5.03, 13.67], [2.99, 2.26, 15.75], [1.49, 3.7, 15.75], [2.99, 5.14, 15.75], [1.49, 0.82, 15.75], [1.49, 3.8, 17.82], [2.99, 5.24, 17.82], [1.49, 0.92, 17.82], [2.99, 2.36, 17.82], [2.99, 5.35, 19.89], [1.49, 1.02, 19.89], [2.99, 2.47, 19.89], [1.49, 3.91, 19.89], [1.49, 1.13, 21.96], [2.99, 2.57, 21.96], [1.49, 4.01, 21.96], [2.99, 5.45, 21.96], [2.99, 2.67, 24.03], [1.49, 4.12, 24.03], [2.99, 5.56, 24.03], [1.49, 1.23, 24.03], [1.49, 4.22, 26.11], [2.99, 5.66, 26.11], [1.49, 1.34, 26.11], [2.99, 2.78, 26.11], [0.0, 0.0, 28.18], [1.49, 1.44, 28.18], [0.0, 2.88, 28.18], [1.49, 4.32, 28.18], [2.99, 7.6, 7.46], [1.49, 9.05, 7.46], [2.99, 10.49, 7.46], [1.49, 6.16, 7.46], [1.49, 9.15, 9.53], [2.99, 10.59, 9.53], [1.49, 6.27, 9.53], [2.99, 7.71, 9.53], [2.99, 10.7, 11.6], [1.49, 6.37, 11.6], [2.99, 7.81, 11.6], [1.49, 9.25, 11.6], [1.49, 6.48, 13.67], [2.99, 7.92, 13.67], [1.49, 9.36, 13.67], [2.99, 10.8, 13.67], [2.99, 8.02, 15.75], [1.49, 9.46, 15.75], [2.99, 10.9, 15.75], [1.49, 6.58, 15.75], [1.49, 9.57, 17.82], [2.99, 11.01, 17.82], [1.49, 6.68, 17.82], [2.99, 8.13, 17.82], [2.99, 11.11, 19.89], [1.49, 6.79, 19.89], [2.99, 8.23, 19.89], [1.49, 9.67, 19.89], [1.49, 6.89, 21.96], [2.99, 8.34, 21.96], [1.49, 9.78, 21.96], [2.99, 11.22, 21.96], [2.99, 8.44, 24.03], [1.49, 9.88, 24.03], [2.99, 11.32, 24.03], [1.49, 7.0, 24.03], [1.49, 9.99, 26.11], [2.99, 11.43, 26.11], [1.49, 7.1, 26.11], [2.99, 8.54, 26.11], [0.0, 5.77, 28.18], [1.49, 7.21, 28.18], [0.0, 8.65, 28.18], [1.49, 10.09, 28.18], [5.97, 1.84, 7.46], [4.48, 3.28, 7.46], [5.97, 4.72, 7.46], [4.48, 0.4, 7.46], [4.48, 3.38, 9.53], [5.97, 4.83, 9.53], [4.48, 0.5, 9.53], [5.97, 1.94, 9.53], [5.97, 4.93, 11.6], [4.48, 0.61, 11.6], [5.97, 2.05, 11.6], [4.48, 3.49, 11.6], [4.48, 0.71, 13.67], [5.97, 2.15, 13.67], [4.48, 3.59, 13.67], [5.97, 5.03, 13.67], [5.97, 2.26, 15.75], [4.48, 3.7, 15.75], [5.97, 5.14, 15.75], [4.48, 0.82, 15.75], [4.48, 3.8, 17.82], [5.97, 5.24, 17.82], [4.48, 0.92, 17.82], [5.97, 2.36, 17.82], [5.97, 5.35, 19.89], [4.48, 1.02, 19.89], [5.97, 2.47, 19.89], [4.48, 3.91, 19.89], [4.48, 1.13, 21.96], [5.97, 2.57, 21.96], [4.48, 4.01, 21.96], [5.97, 5.45, 21.96], [5.97, 2.67, 24.03], [4.48, 4.12, 24.03], [5.97, 5.56, 24.03], [4.48, 1.23, 24.03], [4.48, 4.22, 26.11], [5.97, 5.66, 26.11], [4.48, 1.34, 26.11], [5.97, 2.78, 26.11], [2.99, 11.53, 28.18], [4.48, 1.44, 28.18], [2.99, 2.88, 28.18], [4.48, 4.32, 28.18], [5.97, 7.6, 7.46], [4.48, 9.05, 7.46], [5.97, 10.49, 7.46], [4.48, 6.16, 7.46], [4.48, 9.15, 9.53], [5.97, 10.59, 9.53], [4.48, 6.27, 9.53], [5.97, 7.71, 9.53], [5.97, 10.7, 11.6], [4.48, 6.37, 11.6], [5.97, 7.81, 11.6], [4.48, 9.25, 11.6], [4.48, 6.48, 13.67], [5.97, 7.92, 13.67], [4.48, 9.36, 13.67], [5.97, 10.8, 13.67], [5.97, 8.02, 15.75], [4.48, 9.46, 15.75], [5.97, 10.9, 15.75], [4.48, 6.58, 15.75], [4.48, 9.57, 17.82], [5.97, 11.01, 17.82], [4.48, 6.68, 17.82], [5.97, 8.13, 17.82], [5.97, 11.11, 19.89], [4.48, 6.79, 19.89], [5.97, 8.23, 19.89], [4.48, 9.67, 19.89], [4.48, 6.89, 21.96], [5.97, 8.34, 21.96], [4.48, 9.78, 21.96], [5.97, 11.22, 21.96], [5.97, 8.44, 24.03], [4.48, 9.88, 24.03], [5.97, 11.32, 24.03], [4.48, 7.0, 24.03], [4.48, 9.99, 26.11], [5.97, 11.43, 26.11], [4.48, 7.1, 26.11], [5.97, 8.54, 26.11], [2.99, 5.77, 28.18], [4.48, 7.21, 28.18], [2.99, 8.65, 28.18], [4.48, 10.09, 28.18], [2.59, 4.94, 53.02], [3.85, 2.28, 52.17], [2.4, 7.78, 52.04], [2.47, 10.92, 51.45], [0.97, 1.34, 51.32], [4.2, 5.35, 51.24], [5.49, 10.43, 50.13], [1.08, 4.47, 50.32], [4.06, 3.69, 49.3], [0.84, 7.71, 49.44], [2.54, 9.53, 49.31], [2.34, 1.07, 48.4], [3.86, 6.78, 48.34], [2.4, 4.09, 47.5], [5.38, 0.27, 47.35], [0.88, 9.07, 46.49], [5.34, 3.29, 46.45], [5.51, 6.36, 45.57], [3.89, 8.21, 45.52], [1.03, 0.66, 45.52], [2.51, 5.59, 44.55], [4.01, 11.35, 44.55], [1.03, 10.52, 43.59], [3.89, 2.97, 43.58], [5.51, 4.82, 43.54], [5.34, 7.89, 42.65], [0.87, 2.11, 42.61], [5.38, 10.91, 41.75], [2.39, 7.09, 41.6], [3.86, 4.36, 40.75], [2.36, 10.11, 40.7], [2.53, 1.64, 39.82], [0.9, 3.5, 39.77], [4.02, 7.48, 39.77], [5.5, 0.88, 38.8], [1.02, 6.64, 38.8], [4.02, 5.81, 37.84], [0.91, 9.79, 37.83], [2.53, 0.11, 37.79], [2.35, 3.17, 36.9], [3.86, 8.93, 36.86], [2.4, 6.2, 36.0], [5.38, 2.41, 35.92], [0.84, 11.2, 35.0], [5.31, 5.41, 34.92], [5.52, 8.46, 34.01], [3.8, 10.26, 33.91], [1.05, 2.83, 34.11], [2.48, 7.56, 33.19], [4.03, 2.0, 33.15], [1.18, 1.16, 32.24], [3.94, 5.12, 31.98], [5.44, 7.07, 31.87], [5.23, 10.16, 31.22], [0.92, 4.2, 31.14], [5.42, 1.5, 30.46]], "relaxed_positions_A": [[2.99, 1.84, 7.46], [1.49, 3.28, 7.46], [2.99, 4.72, 7.46], [1.49, 0.4, 7.46], [1.49, 3.38, 9.53], [2.99, 4.83, 9.53], [1.49, 0.5, 9.53], [2.99, 1.94, 9.53], [2.99, 4.93, 11.6], [1.49, 0.61, 11.6], [2.99, 2.05, 11.6], [1.49, 3.49, 11.6], [1.49, 0.71, 13.67], [2.99, 2.15, 13.67], [1.49, 3.59, 13.67], [2.99, 5.03, 13.67], [2.99, 2.26, 15.75], [1.49, 3.7, 15.75], [2.99, 5.14, 15.75], [1.49, 0.82, 15.75], [1.49, 3.8, 17.82], [2.99, 5.24, 17.82], [1.49, 0.92, 17.82], [2.99, 2.36, 17.82], [2.99, 5.35, 19.89], [1.49, 1.02, 19.89], [2.99, 2.47, 19.89], [1.49, 3.91, 19.89], [1.49, 1.13, 21.96], [2.99, 2.57, 21.96], [1.49, 4.01, 21.96], [2.99, 5.45, 21.96], [2.98, 2.68, 24.01], [1.49, 4.12, 24.03], [2.99, 5.55, 24.03], [1.5, 1.23, 23.99], [1.48, 4.22, 26.12], [2.98, 5.65, 26.14], [1.49, 1.35, 26.08], [2.98, 2.78, 26.09], [0.01, 0.13, 28.16], [1.53, 1.46, 28.06], [-0.02, 2.84, 28.14], [1.47, 4.32, 28.25], [2.99, 7.6, 7.46], [1.49, 9.05, 7.46], [2.99, 10.49, 7.46], [1.49, 6.16, 7.46], [1.49, 9.15, 9.53], [2.99, 10.59, 9.53], [1.49, 6.27, 9.53], [2.99, 7.71, 9.53], [2.99, 10.7, 11.6], [1.49, 6.37, 11.6], [2.99, 7.81, 11.6], [1.49, 9.25, 11.6], [1.49, 6.48, 13.67], [2.99, 7.92, 13.67], [1.49, 9.36, 13.67], [2.99, 10.8, 13.67], [2.99, 8.02, 15.75], [1.49, 9.46, 15.75], [2.99, 10.9, 15.75], [1.49, 6.58, 15.75], [1.49, 9.57, 17.82], [2.99, 11.01, 17.82], [1.49, 6.68, 17.82], [2.99, 8.13, 17.82], [2.99, 11.11, 19.89], [1.49, 6.79, 19.89], [2.99, 8.23, 19.89], [1.49, 9.67, 19.89], [1.49, 6.89, 21.96], [2.99, 8.34, 21.96], [1.49, 9.78, 21.96], [2.99, 11.22, 21.96], [2.99, 8.45, 24.02], [1.49, 9.88, 24.03], [2.98, 11.32, 24.01], [1.49, 7.0, 24.03], [1.48, 10.0, 26.12], [2.99, 11.4, 26.13], [1.5, 7.11, 26.1], [2.98, 8.53, 26.14], [-0.03, 5.82, 28.07], [1.49, 7.21, 28.17], [0.01, 8.61, 28.08], [1.47, 10.09, 28.21], [5.97, 1.84, 7.46], [4.48, 3.28, 7.46], [5.97, 4.72, 7.46], [4.48, 0.4, 7.46], [4.48, 3.38, 9.53], [5.97, 4.83, 9.53], [4.48, 0.5, 9.53], [5.97, 1.94, 9.53], [5.97, 4.93, 11.6], [4.48, 0.61, 11.6], [5.97, 2.05, 11.6], [4.48, 3.49, 11.6], [4.48, 0.71, 13.67], [5.97, 2.15, 13.67], [4.48, 3.59, 13.67], [5.97, 5.03, 13.67], [5.97, 2.26, 15.75], [4.48, 3.7, 15.75], [5.97, 5.14, 15.75], [4.48, 0.82, 15.75], [4.48, 3.8, 17.82], [5.97, 5.24, 17.82], [4.48, 0.92, 17.82], [5.97, 2.36, 17.82], [5.97, 5.35, 19.89], [4.48, 1.02, 19.89], [5.97, 2.47, 19.89], [4.48, 3.91, 19.89], [4.48, 1.13, 21.96], [5.97, 2.57, 21.96], [4.48, 4.01, 21.96], [5.97, 5.45, 21.96], [5.97, 2.67, 24.03], [4.48, 4.12, 24.0], [5.97, 5.56, 24.02], [4.47, 1.23, 23.99], [4.48, 4.23, 26.09], [5.98, 5.65, 26.12], [4.48, 1.35, 26.05], [5.97, 2.78, 26.07], [2.97, 11.55, 28.1], [4.43, 1.46, 28.02], [2.99, 2.91, 28.06], [4.49, 4.33, 28.1], [5.97, 7.6, 7.46], [4.48, 9.05, 7.46], [5.97, 10.49, 7.46], [4.48, 6.16, 7.46], [4.48, 9.15, 9.53], [5.97, 10.59, 9.53], [4.48, 6.27, 9.53], [5.97, 7.71, 9.53], [5.97, 10.7, 11.6], [4.48, 6.37, 11.6], [5.97, 7.81, 11.6], [4.48, 9.25, 11.6], [4.48, 6.48, 13.67], [5.97, 7.92, 13.67], [4.48, 9.36, 13.67], [5.97, 10.8, 13.67], [5.97, 8.02, 15.75], [4.48, 9.46, 15.75], [5.97, 10.9, 15.75], [4.48, 6.58, 15.75], [4.48, 9.57, 17.82], [5.97, 11.01, 17.82], [4.48, 6.68, 17.82], [5.97, 8.13, 17.82], [5.97, 11.11, 19.89], [4.48, 6.79, 19.89], [5.97, 8.23, 19.89], [4.48, 9.67, 19.89], [4.48, 6.89, 21.96], [5.97, 8.34, 21.96], [4.48, 9.78, 21.96], [5.97, 11.22, 21.96], [5.97, 8.45, 24.02], [4.47, 9.88, 24.04], [5.97, 11.32, 24.03], [4.48, 7.0, 24.02], [4.48, 10.0, 26.14], [5.97, 11.41, 26.09], [4.47, 7.11, 26.09], [5.97, 8.53, 26.12], [3.01, 5.77, 28.15], [4.47, 7.2, 28.12], [2.97, 8.65, 28.12], [4.49, 10.09, 28.27], [2.63, 4.97, 52.76], [3.88, 2.31, 51.9], [2.43, 7.81, 51.78], [2.5, 10.95, 51.19], [1.0, 1.37, 51.06], [4.23, 5.37, 50.98], [5.52, 10.46, 49.87], [1.11, 4.5, 50.05], [4.09, 3.72, 49.04], [0.87, 7.74, 49.18], [2.57, 9.55, 49.05], [2.38, 1.1, 48.14], [3.89, 6.81, 48.08], [2.43, 4.12, 47.24], [5.41, 0.29, 47.09], [0.91, 9.1, 46.23], [5.37, 3.32, 46.19], [5.54, 6.38, 45.3], [3.92, 8.24, 45.25], [1.06, 0.68, 45.25], [2.54, 5.61, 44.29], [4.04, 11.38, 44.29], [1.06, 10.55, 43.32], [3.92, 3.0, 43.32], [5.54, 4.85, 43.28], [5.37, 7.91, 42.39], [0.9, 2.13, 42.35], [5.41, 10.94, 41.49], [2.42, 7.11, 41.34], [3.89, 4.39, 40.48], [2.39, 10.14, 40.44], [2.56, 1.67, 39.55], [0.94, 3.52, 39.5], [4.05, 7.5, 39.5], [5.53, 0.9, 38.54], [1.05, 6.67, 38.54], [4.05, 5.84, 37.57], [0.94, 9.81, 37.57], [2.56, 0.14, 37.53], [2.38, 3.2, 36.64], [3.89, 8.95, 36.6], [2.43, 6.22, 35.74], [5.43, 2.44, 35.67], [0.89, 11.23, 34.73], [5.36, 5.43, 34.66], [5.55, 8.49, 33.77], [3.85, 10.31, 33.63], [1.09, 2.83, 33.83], [2.55, 7.6, 32.89], [4.06, 2.02, 32.93], [1.24, 1.17, 31.94], [4.0, 5.16, 31.63], [5.52, 7.07, 31.64], [5.28, 10.14, 30.9], [1.01, 4.25, 30.89], [5.42, 1.54, 30.28]], "largest_force_eV_per_A": 0.06}, "notes_on_the_results": {"warnings": ["Sr₃As₄'s bare levels, and so the dipole, are those of its partly filled plane, and may be far from a real surface's. So may the line-up, where the crystals hardly bond."]}, "run_times": ["structure search with the learned potential PET-MAD and D3 (232 atoms): 179 s on 16 vCPUs (Intel Xeon).", "r²SCAN+rVV10 potentials and edges of a bulk crystal in our DFT code, 2 runs (4 to 14 atoms): 5 to 22 s each on 16 vCPUs (AMD EPYC).", "HSE06 band edges of a bulk crystal in our DFT code, 2 runs (4 to 14 atoms): 25 to 26 s each on 16 vCPUs (AMD EPYC, Intel Xeon).", "r²SCAN+rVV10 relaxation of a slab in our DFT code, 2 runs (232 atoms): 2,670 to 3,711 s each on 60 vCPUs (Intel Xeon).", "r²SCAN+rVV10 single point of a slab in our DFT code (232 atoms): 436 s on 60 vCPUs (Intel Xeon).", "r²SCAN+rVV10 relaxation of a slab in our DFT code, 2 runs (56 to 176 atoms): 181 to 542 s each on 16 vCPUs (Intel Xeon).", "r²SCAN+rVV10 single point of a slab in our DFT code, 2 runs (56 to 176 atoms): 70 to 131 s each on 16 vCPUs (Intel Xeon)."]}